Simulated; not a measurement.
{"reaction": "Ru(CH3)Cp(CO) + NH3 → RuH(CH3)(NH2)Cp(CO)", "what": "Oxidative addition in the gas: the metal inserts into the N–H bond of NH3.", "abbreviations": {"Cp": "cyclopentadienyl, C5H5"}, "about": "One reaction of two uncharged molecules in the gas. The first is a precursor for atomic layer or chemical vapour deposition, a fragment of one or the product of its earlier exchanges, and the other a co-reactant, etchant, by-product or radical that it may meet. Such reactions run where doses overlap, and are only analogues of those on a surface. The reaction was listed by rule, so the same pair may react faster in another way, and its molecules may never have been made. Each is taken as a monomer, though some, such as BH3 and many of Al's, dimerise. Formulas show which atoms are joined, and no multiple bonds.", "method": {"program": "PySCF 2.15.1, in Gaussian basis sets with density fitting. Elements beyond Kr have scalar-relativistic core potentials, and lighter ones no relativity.", "search": "The learned potential OrbMol-v2 searched each molecule's shapes, conformers and spins. It sought the path from random guesses with the bonds half made, and by drawing the free molecules together, and followed each saddle down on both sides. Isomers of one complex are taken to interconvert freely.", "structures": "The lowest few forms of each molecule and the lowest path's saddles were relaxed in ωB97X-D3(BJ), in def2-TZVP with def2-SVP on C and H. So were that path's intermediates, and the reactants' complex and the deepest one where the potential binds them by over 34 kJ/mol, in one whole spin. That functional also gave the harmonic vibrations (by finite differences), the dipoles, the Mayer bond orders and the Hirshfeld charges, whose free atoms are spherical, spin-restricted Hartree–Fock ones.", "energies": "Single points on those structures in def2-TZVPD, with no counterpoise correction. ωB97M-V is the main method, and each molecule has the spin that is lowest in it. Open shells are unrestricted, and so is a singlet saddle, pair's complex or molecule with a partly filled d shell, where ωB97X-D3(BJ) finds that lower. Those states were tested for stability only in that functional, from which the others start. The d⁰ molecules of Cr, Ru and Os were tested too, unless a doubt says otherwise, but are taken as open shells only where all four functionals prefer that by 8 kJ/mol or more, since exact exchange favours it. Other singlet molecules are restricted and untested. r²SCAN has no exact exchange, and usually puts barriers too low. Spin–orbit coupling is left out, but for the levels of free O, OH and halogen atoms, which are from separate first-order PBE0 runs in our DFT code.", "thermal_terms": "Ideal gases at 1 bar, of rigid rotors with unscaled harmonic vibrations, each in one conformer. The entropy of modes under about 100 cm⁻¹ is damped by Grimme's formula. All the methods share these terms.", "rates": "Transition-state theory from the free reactants over each saddle, with Eckart's tunnelling. That is in series with their meeting, as hard spheres 5 Å across, and with the products' parting, by detailed balance with such a meeting (or for a single product, with its falling apart at kT/h). They're forward rates, in the limit of high pressure, with any complex in a steady state. An error of 10 kJ/mol changes one eightfold at 300 °C. The shared entropies' error can be tenfold too, and isn't in the spread."}, "known_errors": ["Against measurements on small molecules, ωB97M-V missed three of our five marks. Its reaction enthalpies are off by 7 kJ/mol on average (8%) in 27 cases with no transition metal, which passed, and by 20 (24%) in 14 with one, which missed. Its 16 rates of abstraction are off threefold on average, which passed. Its 12 other rates are off twentyfold, and their changes between like cases by 106%, which missed. The worst are its only two of transition metals: Ti(NMe2)4 with NH3 is ten million times too slow, for no known reason, and Fe(CO)4 with H2, which changes spin, 20,000 times too fast. Its 20 activation energies are off by 7 kJ/mol (42%), which missed. In that order CCSD(T), which lacks that Ti case, is off by 6%, 16%, elevenfold, eightfold and 21%. Four more cases have no calculated rate. Nearly all the rates are of silanes and germanes, and none is of Mo, W, Ru, Rh or Ir, nor of an exchange between centres, a silylation, an addition to an oxo or a transfer of O.", "In 47 random cases with a rate, most of them small, a separate search from other random starts gave one over ten times higher in 1 (2%), by 300,000 times, and over ten times lower in 2.", "DFT refines only the potential's lowest saddle for a stage, unless that fails. "], "molecules": {"Ru(CH3)Cp(CO)": {"spin": "singlet", "charges_e": ["Ru +0.32"], "dipole_D": 2.62, "symmetry_number": 1}, "NH3": {"spin": "singlet", "reacting_bonds": ["N–H 1.01 Å, order 1.00"], "charges_e": ["N -0.33"], "dipole_D": 1.7, "symmetry_number": 3}, "RuH(CH3)(NH2)Cp(CO)": {"spin": "singlet", "reacting_bonds": ["Ru–N 2.07 Å, order 0.88", "Ru–H 1.56 Å, order 0.77"], "charges_e": ["Ru +0.41"], "dipole_D": 2.53, "symmetry_number": 1}}, "the_parted_bond_in_the_product": "N–H 3.34 Å, order 0.00", "reaction_enthalpy_at_298_K_kJ_mol": {"ωB97M-V": 20.6, "PW6B95-D3(BJ)": 24.5, "PBE0-D3(BJ)": 13.0, "r²SCAN-D4": -6.5, "range": "31.0 kJ/mol, 192% of their mean size", "signs": "differ"}, "of_which_zero_point_kJ_mol": 8.3, "reaction_entropy_at_298_K_J_mol_K": -163.0, "ωB97M-V_reaction_free_energy_at_1_bar_kJ_mol": {"100 °C": 81.4, "200 °C": 97.5, "300 °C": 113.4, "400 °C": 129.1}, "paths": [{"whole_spin": "singlet", "tries": 240, "path": "The lowest found. A lower one may exist.", "stages": [{"saddle_between": "the reactants' complex and the product, by descents on the potential, whose saddle is like this one", "imaginary_mode_cm-1": "914i", "enthalpy_over_the_free_reactants_at_298_K_kJ_mol": {"ωB97M-V": 45.4, "PW6B95-D3(BJ)": 48.3, "PBE0-D3(BJ)": 35.0, "r²SCAN-D4": 17.9, "range": "30.4 kJ/mol, 83% of their mean size", "signs": "agree"}, "of_which_zero_point_kJ_mol": 3.1, "entropy_at_298_K_J_mol_K": -163.6, "parting": ["N–H 1.59 Å, order 0.30"], "forming": ["Ru–N 2.13 Å, order 0.63", "Ru–H 1.58 Å, order 0.59"], "charge_on_the_first_reactants_atoms_e": 0.14, "structure_Å": "Ru 0.00 0.00 0.00; C 2.09 0.33 -0.10; H 2.65 -0.57 -0.37; H 2.34 1.12 -0.83; H 2.41 0.64 0.91; C -1.84 1.12 -0.52; H -2.49 0.81 -1.34; C -0.70 1.99 -0.64; H -0.36 2.49 -1.54; C -0.17 2.17 0.68; H 0.70 2.77 0.94; C -0.93 1.39 1.58; H -0.73 1.27 2.64; C -1.96 0.73 0.84; H -2.73 0.07 1.25; C 0.30 -0.88 -1.58; O 0.49 -1.41 -2.58; N 0.72 -1.38 1.46; H 1.40 -2.02 1.07; H 0.05 -1.95 1.97; H -0.44 -1.48 0.36"}], "lowest_complexes_found": [{"what": "the reactants' complex", "enthalpy_over_the_free_reactants_at_298_K_kJ_mol": {"ωB97M-V": -113.3, "PW6B95-D3(BJ)": -106.6, "PBE0-D3(BJ)": -114.5, "r²SCAN-D4": -113.1, "range": "7.9 kJ/mol, 7% of their mean size", "signs": "agree"}, "entropy_at_298_K_J_mol_K": -150.8, "parting": ["N–H 1.02 Å, order 0.96"], "forming": ["Ru–N 2.15 Å, order 0.44", "Ru–H 2.66 Å, order 0.02"], "charge_on_the_first_reactants_atoms_e": -0.23}]}], "rates": {"°C": [100, 200, 300, 400], "log10_rate_constant_cm3_per_molecule_and_s": {"ωB97M-V": [-21.0, -19.6, -18.6, -17.8], "PW6B95-D3(BJ)": [-21.5, -19.9, -18.8, -18.1], "PBE0-D3(BJ)": [-19.6, -18.4, -17.6, -17.0], "r²SCAN-D4": [-17.2, -16.5, -16.1, -15.7], "range": [4.3, 3.4, 2.7, 2.4]}, "ωB97M-V_log10_chance_per_collision": [-11.8, -10.4, -9.4, -8.7], "ωB97M-V_limited_at_300_°C_by": "a saddle", "ωB97M-V_tunnelling_factor_at_the_highest_saddle": [1.8, 1.4, 1.3, 1.2]}, "doubts": ["A single product has to lose its energy in collisions, so at a reactor's low pressure the rate can be far lower, or the product may fall apart in another way.", "Some of these results are doubtful; see the notes after them."], "notes_on_the_results": {"doubts": ["In ωB97X-D3(BJ) RuH(CH3)(NH2)Cp(CO) has a singlet form at least 113 kJ/mol lower, in which a new C–H bond has formed and a ligand has left the Ru, so it may not last.", "The product's values are for its lowest isomer, whose new ligands are 133° apart. The path may end in a higher isomer that has them side by side, and no way between the two was sought."]}, "run_times": ["search over shapes, conformers and spins, with the learned potential OrbMol-v2, 3 runs (4 to 21 atoms): 12 to 108 s each on 4 vCPUs (AMD EPYC, Intel Xeon).", "ωB97X-D3(BJ) relaxations and vibrations, and single points in four functionals, in PySCF, 2 runs (17 to 21 atoms): 2,009 to 4,278 s each on 8 vCPUs (AMD EPYC).", "ωB97X-D3(BJ) relaxations and vibrations, and single points in four functionals, in PySCF (4 atoms): 16 s on 4 vCPUs (AMD EPYC).", "search for a reaction's path, with the learned potential OrbMol-v2, 3 runs (21 atoms): 722 to 755 s each on 16 vCPUs (AMD EPYC).", "ωB97X-D3(BJ) saddle search and vibrations, and single points in four functionals, in PySCF (21 atoms): 1,818 s on 8 vCPUs (Intel Xeon).", "ωB97X-D3(BJ) relaxation of a complex, its vibrations, and single points in four functionals, in PySCF (21 atoms): 2,407 s on 8 vCPUs (Intel Xeon)."]}